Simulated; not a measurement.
{"series": "Core-level shifts of the host's atoms around a guest on a site of Al next to a vacancy of As in zinc-blende AlAs", "what_changes": "the guest and the charge, and with them at times the shape or the kind of site", "about": "These values are gathered from the members' own records, and the series may have further members that aren't given here. A pair of members is compared in the methods that have both. The methods disagree on it if two put it in opposite orders, each by more than any stated margin, and it's otherwise too close to tell if one is within that margin. Signs are counted likewise. A percentage is null where the mean size is within the margin. Agreement between methods doesn't show that they're right.", "quantities": [{"quantity": "the As 3d shift of any As that is bonded to H, or else of the defect's own As, or else of the one whose bonds it changes most, or if our count of bonds finds none, of the one within 5.5 Å that has the largest initial-state shift, against its own site in the perfect crystal (or, if it's on none, the mean of the sites), in eV", "methods_and_checks": ["Each is a ΔSCF shift in VASP, with a whole core hole, on r²SCAN's structure in a cell of 216 sites, and is positive for a higher binding energy. A small v is a vacancy. This method missed its lab check: r²SCAN's shifts of hosts' atoms were a mean 56% off those measured for the same bonds at surfaces, at interfaces and in films, mostly too large at charged defects and too small at neutral ones, and its shifts of guests were 89% off. That of Si–H in silicon had the wrong sign, and no metal's line was checked. This PAW file for As freezes the shallow 3d shell that holds the hole, which can put its shifts off, above all beside O or F. With one k-point, atoms that should be alike beside a deep defect in silicon can differ in their places and shifts, and the most shifted of them is the one given. This host has shown the same error."], "members": [{"member": "Be_Al–v_As(+2)", "note": "The As is on or near a site of its own, 2.2 Å from the nearest part of the defect, and has 1 Be at 2.21 Å and 3 Al at 2.45 to 2.48 Å.", "r²SCAN": 0.39, "HSE06": 0.4, "PBEsol": 0.39}, {"member": "Be_Al–v_As(0)", "note": "The As is on or near a site of its own, 2.2 Å from the nearest part of the defect, and has 1 Be at 2.22 Å and 3 Al at 2.45 to 2.46 Å.", "r²SCAN": -0.13, "HSE06": -0.13, "PBEsol": -0.12}, {"member": "Si_Al–v_As(0)", "note": "The As is on or near a site of its own, 2.5 Å from the nearest part of the defect, and has 3 Al at 2.45 to 2.47 Å and 1 Si at 2.46 Å.", "r²SCAN": 0.01, "HSE06": 0.0, "PBEsol": 0.0}], "agreement": {"margin": 0.1, "all methods": {"on_each_member's_sign": {"agree": 2, "disagree": 0, "too_close_to_tell": 1}, "on_each_pair's_order": {"agree": 3, "disagree": 0}}, "HSE06 against r²SCAN": {"on_each_member's_sign": {"agree": 2, "disagree": 0, "too_close_to_tell": 1}, "on_each_pair's_order": {"agree": 3, "disagree": 0}, "mean_difference": 0.0, "mean_absolute_difference_as_percent_of_the_mean_size": 3.8, "mean_absolute_difference_in_changes_between_members_as_percent_of_their_mean_size": 3.8}, "PBEsol against r²SCAN": {"on_each_member's_sign": {"agree": 2, "disagree": 0, "too_close_to_tell": 1}, "on_each_pair's_order": {"agree": 3, "disagree": 0}, "mean_difference": 0.0, "mean_absolute_difference_as_percent_of_the_mean_size": 3.8, "mean_absolute_difference_in_changes_between_members_as_percent_of_their_mean_size": 3.8}}}, {"quantity": "the Al 2p shift of the defect's own Al, or else of the one whose bonds it changes most, or if our count of bonds finds none, of the one within 5.5 Å that has the largest initial-state shift, against its own site in the perfect crystal (or, if it's on none, the mean of the sites), in eV", "methods_and_checks": ["Each is a ΔSCF shift in VASP, with a whole core hole, on r²SCAN's structure in a cell of 216 sites, and is positive for a higher binding energy. A small v is a vacancy. This method missed its lab check: r²SCAN's shifts of hosts' atoms were a mean 56% off those measured for the same bonds at surfaces, at interfaces and in films, mostly too large at charged defects and too small at neutral ones, and its shifts of guests were 89% off. That of Si–H in silicon had the wrong sign, and no metal's line was checked. In our tests on a few gas molecules, the frozen core of this PAW file for Al put two Al 2p shifts a mean 0.15 eV (12%) off all-electron ΔSCF's in PySCF. With one k-point, atoms that should be alike beside a deep defect in silicon can differ in their places and shifts, and the most shifted of them is the one given. This host has shown the same error."], "members": [{"member": "Be_Al–v_As(+2)", "note": "The Al is on or near a site of its own, 3.0 Å from the nearest part of the defect, and has 3 As at 2.39 Å.", "r²SCAN": 1.15, "HSE06": 1.24, "PBEsol": 1.06}, {"member": "Be_Al–v_As(0)", "note": "The Al is on or near a site of its own, 2.2 Å from the nearest part of the defect, and has 3 As at 2.46 to 2.50 Å.", "r²SCAN": 0.12, "HSE06": 0.2, "PBEsol": 0.15}, {"member": "Si_Al–v_As(0)", "note": "The Al is on or near a site of its own, 2.1 Å from the nearest part of the defect, and has 3 As at 2.47 to 2.52 Å.", "r²SCAN": 0.04, "HSE06": 0.13, "PBEsol": 0.09}], "agreement": {"margin": 0.1, "all methods": {"on_each_member's_sign": {"agree": 2, "disagree": 0, "too_close_to_tell": 1}, "on_each_pair's_order": {"agree": 2, "disagree": 0, "too_close_to_tell": 1}}, "HSE06 against r²SCAN": {"on_each_member's_sign": {"agree": 2, "disagree": 0, "too_close_to_tell": 1}, "on_each_pair's_order": {"agree": 2, "disagree": 0, "too_close_to_tell": 1}, "mean_difference": 0.0867, "mean_absolute_difference_as_percent_of_the_mean_size": 19.8, "mean_absolute_difference_in_changes_between_members_as_percent_of_their_mean_size": 0.9}, "PBEsol against r²SCAN": {"on_each_member's_sign": {"agree": 2, "disagree": 0, "too_close_to_tell": 1}, "on_each_pair's_order": {"agree": 2, "disagree": 0, "too_close_to_tell": 1}, "mean_difference": -0.00333, "mean_absolute_difference_as_percent_of_the_mean_size": 13.0, "mean_absolute_difference_in_changes_between_members_as_percent_of_their_mean_size": 12.6}}}]}